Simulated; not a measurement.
{"material": "I4/mmm Pt₂Si(100) on P-3m1 Sm₂O₂S(01-11)", "family": "metals on semiconductors and insulators", "design": {"substrate": "Sm2O2S", "film": "Pt2Si", "fit": 1}, "method": "One abrupt interface between two stoichiometric slabs in vacuum, at 0 K, with the film strained to the substrate. Indices are on the axes of each space group's standard setting. Each crystal was relaxed beforehand in r²SCAN+rVV10 in VASP. The learned potential PET-MAD ranked its faces and endings, and with D3 chose the arrangement, and but for magnetic metals and some other magnets set the film's thinning and inner displacements and each slab's far face, which DFT holds as they are. r²SCAN+rVV10 in our DFT code (PAW, 480 eV, dipole correction) relaxed up to 6 Å on each side of the interface, and the same atoms of each slab alone, for up to three pairs of endings. The values are those of the pair with the highest work of separation less the cost of its two cuts, which is the potential's less what the bare slabs gain in DFT. Band edges are those of the unstrained bulk crystals in HSE06, plus any spin–orbit shift from r²SCAN in VASP, lined up by the atoms' potentials in each slab's middle, and followed to the interface along any field there.", "check_against_measurements": {"summary": "The barriers were compared with published measurements on 249 pairs, whatever face was measured and with a pair's two barriers related by its measured gap, and were 0.45 eV off for electrons and 0.53 for holes (root mean square), with the largest misses on wide gaps. Their differences between two substrates under one metal beat predicting none, though for electrons only narrowly without the gaps of over 5 eV, but those between two metals on one substrate didn't: they were 0.44 eV off against 0.38, though 70% of those measured at 0.2 eV or more had the right sign. The works were compared with those of 62 pairs, mostly from liquid drops on ceramics or glass and then raised by 28% (the median by which the solid metals' calculated surface energies exceed their liquids' measured surface tensions), and were 0.76 J/m² too high on average, most of all on nitrides, SiC and diamond, and their differences were worse than predicting none (1.04 against 0.54 J/m²). The dipole is unchecked. Where two metals' barriers were calculated to differ by 0.65 eV or more, the measured difference was typically a third of that, so a ranking of metals is the calculation's, and may not hold in real contacts. The 25 electron barriers that were calculated at 0.6 eV or less, with 1.5 eV or more for holes, were 0.5 eV too low on average. About a fifth of the library was added after this comparison: most of its magnets, ordered alloys and semimetals, every crystal of over 24 atoms, and those with Pr, Nd or a noble gas. Eleven electron barriers with those metals, seven of them Cr's, were then 0.77 eV off, or 0.43 without Cr on BN, which was 2.2 eV too low. Three more were stopped unfinished.", "properties": {"electron barrier": {"bar": "missed, with an error in a change of substrate of 0.63 eV, against a bar of 0.40 and 1.31 for predicting no change", "least_change_taken_as_resolved": "0.65 eV"}, "hole barrier": {"bar": "missed, with an error in a change of substrate of 0.80 eV, against a bar of 0.40 and 1.71 for predicting no change", "least_change_taken_as_resolved": "0.8 eV"}}, "failed": {"a barrier's change between two metals on one substrate": "an error of 0.44 eV, against a bar of 0.40 and 0.38 for predicting no change", "work of separation": "an error in a change of 1.04 J/m², against a bar of 0.45 and 0.54 for predicting no change"}}, "known_limit": "Against measurements of liquid metals on crystals with a gap, this method's works of separation did worse than predicting no change. They are those of ideal, clean faces, and can be many times the measured ones, above all on diamond, SiC and nitrides. Where our DFT code holds a lanthanide's 4f shell in the core, it uses pslibrary's PAW files with an added f projector. That projector was set by agreement with VASP, so a repeat in VASP isn't wholly independent.", "warnings": ["The 4f electrons of Sm are held in the core, as for a trivalent atom, by pslibrary's PAW files with an added f projector that was set by agreement with VASP.", "Nothing tests how far the two crystals would react in time, or whether this interface could be grown. Other faces, endings or oxygen contents can give very different values."], "substrate": {"formula": "Sm2O2S", "space_group": "P-3m1", "lattice_lengths_A": [3.892, 3.892, 6.72], "face": "(01-11)", "cells_in_the_ending": 1, "outer_planes_before_relaxing": "O, SmS at 0.8 Å, Sm at 1.0 Å, O at 1.8 Å", "on_the_relaxed_bare_face": "each element's outermost atom lies at a depth of 0.0 Å for O, 0.6 Å for Sm and 0.6 Å for S", "hse06_gap_eV": 3.93, "r2scan_rvv10_gap_without_spin_orbit_coupling_eV": 3.23, "spin_orbit_coupling_included": true, "bare_ionisation_energy_eV": 5.82, "bare_electron_affinity_eV": 1.89}, "film": {"formula": "Pt2Si", "space_group": "I4/mmm", "lattice_lengths_A": [3.938, 3.938, 5.954], "face": "(100)", "cells_in_the_ending": 1, "outer_planes_before_relaxing": "Pt₂Si, Pt₂Si at 2.0 Å", "on_the_relaxed_bare_face": "each element's outermost atom lies at a depth of 0.0 Å for Si and 0.1 Å for Pt", "note": "The lattice lengths are the unstrained crystal's, and the bare levels the strained film's.", "bare_work_function_eV": 5.34}, "fit": "4 cells of Pt₂Si(100) on 3 of Sm₂O₂S(01-11), with [02-1] along [10-1-1], in 87.8 Å² and 162 atoms; the film is strained by −2.0% and −4.5% in the plane and +4.1% along its normal", "values": {"electron_barrier_eV": 1.51, "hole_barrier_eV": 2.43, "work_of_separation_J_per_m2": 1.13, "shortest_distance_across_A": 1.75, "interface_dipole_eV": 1.94}, "standard_errors": {}, "definitions": {"electron_barrier_eV": "The substrate's conduction edge less the Fermi level.", "hole_barrier_eV": "The Fermi level less the substrate's valence edge.", "work_of_separation_J_per_m2": "The energy to part the interface into two relaxed slabs, with the film still strained.", "shortest_distance_across_A": "The shortest distance between an atom of the substrate and one of the film.", "interface_dipole_eV": "How far joining raises the film's levels against the substrate's, from where a common vacuum level puts them."}, "search": ["the learned potential PET-MAD, with D3's dispersion, relaxed 32 placings, and has a work of separation of 1.26 J/m² for this one", "Sm₂O₂S ends, before relaxing and in one cell of its face, in O, SmS at 0.8 Å, Sm at 1.0 Å, O at 1.8 Å", "Pt₂Si ends, before relaxing and in one cell of its face, in Pt₂Si, Pt₂Si at 2.0 Å", "the potential has no spin, and was given Y in place of Sm"], "other_endings": [], "bonding": "shortest distance across 1.75 Å (Si–O, the film's atom first); contacts within 1.17 times their covalent radii and 0.7 Å of both atoms' shortest: Si–O 1.1 per nm² at 1.75 Å, Pt–O 2.3 per nm² at 2.24 Å, Pt–S 2.3 per nm² at 2.53 Å, Si–Sm 2.3 per nm² at 3.05–3.29 Å, Pt–Sm 6.8 per nm² at 3.21–3.63 Å", "structure": {"cell_A": [[5.838, 7.518, 0.0], [-5.838, 7.518, 0.0], [0.0, 0.0, 43.2]], "symbols": "O Sm S Sm O O Sm S Sm O O Sm S Sm O O Sm S Sm O O Sm S Sm O O Sm S Sm O O Sm S Sm O O Sm S Sm O O Sm S Sm O O Sm S Sm O O Sm S Sm O O Sm S Sm O O Sm S Sm O O Sm S Sm O O Sm S Sm O O Sm S Sm O O Sm S Sm O O Sm S Sm O Pt Pt Si Pt Pt Si Pt Pt Si Pt Pt Si Pt Pt Si Pt Pt Si Pt Pt Si Pt Pt Si Pt Pt Si Pt Pt Si Pt Pt Si Pt Pt Si Pt Pt Si Pt Pt Si Pt Pt Si Pt Pt Si Pt Pt Si Pt Pt Si Pt Pt Si Pt Pt Si Pt Pt Si Pt Pt Si Pt Pt Si Pt Pt Si", "substrate_atoms": 90, "positions_from_the_learned_potential_A": [[1.95, 10.79, 7.49], [-0.0, 9.81, 8.03], [1.95, 7.44, 8.03], [-3.89, 5.28, 8.42], [-0.0, 11.84, 9.09], [0.0, 9.25, 10.18], [1.95, 8.23, 10.83], [-3.89, 6.01, 11.06], [0.0, 11.3, 11.23], [1.95, 10.31, 11.89], [1.95, 7.77, 13.04], [-3.89, 6.73, 13.77], [-0.0, 12.05, 13.93], [1.95, 9.86, 14.09], [0.0, 8.82, 14.82], [-3.89, 6.26, 16.05], [0.0, 12.73, 16.78], [1.95, 10.54, 16.94], [-0.0, 8.35, 17.1], [0.0, 14.82, 17.83], [-0.0, 12.27, 18.99], [1.95, 11.26, 19.63], [-0.03, 9.05, 19.84], [0.02, 14.36, 19.97], [-3.89, 5.84, 20.63], [1.95, 10.75, 21.77], [-0.02, 9.78, 22.53], [-2.01, 7.6, 22.89], [-3.89, 5.27, 22.78], [0.05, 11.82, 23.36], [-1.95, 10.79, 7.49], [-3.89, 9.81, 8.03], [-1.94, 7.44, 8.03], [3.89, 5.28, 8.42], [1.95, 4.32, 9.09], [-3.89, 9.25, 10.18], [-1.95, 8.23, 10.83], [3.89, 6.01, 11.06], [1.95, 3.78, 11.23], [-1.94, 10.31, 11.89], [-1.95, 7.77, 13.04], [3.89, 6.73, 13.77], [1.95, 4.53, 13.93], [-1.95, 9.86, 14.09], [-3.89, 8.82, 14.82], [3.89, 6.26, 16.05], [1.95, 5.21, 16.78], [-1.95, 10.54, 16.94], [-3.89, 8.35, 17.1], [1.95, 7.3, 17.83], [1.95, 4.76, 19.01], [-1.95, 11.29, 19.67], [-3.89, 9.06, 19.89], [1.95, 6.83, 20.01], [3.93, 5.87, 20.67], [-1.97, 10.8, 21.85], [-3.89, 9.95, 22.59], [-5.77, 7.6, 22.89], [4.06, 5.39, 22.85], [1.94, 4.75, 23.21], [-0.0, 3.27, 7.49], [3.89, 9.81, 8.03], [0.0, 14.96, 8.03], [-0.0, 5.28, 8.42], [-1.95, 4.32, 9.09], [3.89, 9.25, 10.18], [-0.0, 0.71, 10.83], [-0.0, 6.01, 11.06], [-1.94, 3.78, 11.23], [0.0, 2.79, 11.89], [-0.0, 0.25, 13.04], [0.0, 6.73, 13.77], [-1.95, 4.53, 13.93], [-0.0, 2.34, 14.09], [3.89, 8.82, 14.82], [-0.0, 6.26, 16.05], [-1.95, 5.21, 16.78], [-0.0, 3.02, 16.94], [3.89, 8.35, 17.1], [-1.95, 7.3, 17.83], [-1.94, 4.75, 18.99], [0.0, 3.77, 19.67], [3.92, 9.05, 19.84], [-1.96, 6.84, 19.97], [-0.03, 5.87, 20.67], [0.02, 3.28, 21.85], [3.9, 9.78, 22.52], [1.94, 7.73, 22.73], [-0.17, 5.39, 22.85], [-2.0, 4.3, 23.36], [3.43, 5.25, 35.67], [0.47, 12.77, 35.67], [-0.97, 10.89, 35.71], [0.46, 10.89, 33.6], [-2.41, 10.89, 33.6], [1.95, 5.25, 33.73], [3.36, 5.25, 31.57], [0.53, 12.77, 31.57], [-0.98, 10.89, 31.59], [0.42, 10.91, 29.52], [-2.42, 10.87, 29.54], [1.94, 5.25, 29.53], [3.32, 5.21, 27.5], [0.42, 12.8, 27.52], [-1.01, 10.88, 27.42], [0.4, 10.86, 25.35], [-2.49, 10.76, 25.51], [1.95, 5.07, 24.94], [-2.41, 9.01, 35.67], [0.47, 9.01, 35.67], [-0.97, 7.13, 35.71], [0.46, 7.13, 33.6], [-2.41, 7.13, 33.6], [-3.89, 9.01, 33.73], [-2.48, 9.01, 31.57], [0.53, 9.01, 31.57], [-0.98, 7.13, 31.59], [0.46, 7.16, 29.5], [-2.36, 7.1, 29.57], [-3.89, 8.95, 29.55], [-2.43, 8.9, 27.56], [0.52, 9.06, 27.45], [-0.88, 7.12, 27.35], [0.57, 7.02, 25.41], [-2.3, 7.02, 25.26], [-3.89, 8.82, 25.63], [-2.41, 5.25, 35.67], [0.47, 5.25, 35.67], [-0.97, 3.37, 35.71], [0.46, 3.37, 33.6], [-2.41, 3.37, 33.6], [-3.89, 5.25, 33.73], [-2.48, 5.25, 31.57], [0.53, 5.25, 31.57], [-0.98, 3.37, 31.59], [0.47, 3.35, 29.54], [-2.37, 3.39, 29.52], [-3.89, 5.26, 29.53], [-2.37, 5.28, 27.52], [0.56, 5.21, 27.5], [-0.94, 3.35, 27.42], [0.56, 3.24, 25.51], [-2.35, 3.34, 25.35], [-3.89, 5.24, 25.76], [3.43, 9.01, 35.67], [0.47, 1.49, 35.67], [4.87, 7.13, 35.71], [-5.38, 7.13, 33.6], [3.43, 7.13, 33.6], [1.95, 9.01, 33.73], [3.36, 9.01, 31.57], [0.53, 1.49, 31.57], [4.86, 7.13, 31.59], [-5.43, 7.1, 29.57], [3.42, 7.16, 29.5], [1.94, 9.05, 29.52], [3.36, 9.06, 27.45], [0.48, 1.38, 27.56], [4.77, 7.12, 27.35], [0.35, 14.54, 25.26], [3.32, 7.02, 25.41], [1.94, 9.03, 25.45]], "relaxed_positions_A": [[1.95, 10.79, 7.49], [-0.0, 9.81, 8.03], [1.95, 7.44, 8.03], [-3.89, 5.28, 8.42], [0.0, 11.84, 9.09], [0.0, 9.25, 10.18], [1.95, 8.23, 10.83], [-3.89, 6.01, 11.06], [0.0, 11.3, 11.23], [1.95, 10.31, 11.89], [1.95, 7.77, 13.04], [-3.89, 6.73, 13.77], [0.0, 12.05, 13.93], [1.95, 9.86, 14.09], [0.0, 8.82, 14.82], [-3.89, 6.26, 16.05], [0.0, 12.73, 16.78], [1.95, 10.54, 16.94], [0.0, 8.35, 17.1], [0.0, 14.82, 17.83], [0.01, 12.27, 19.05], [1.95, 11.21, 19.77], [-0.03, 9.03, 19.95], [0.02, 14.36, 20.09], [-3.89, 5.8, 20.83], [1.95, 10.72, 21.99], [-0.0, 9.68, 22.79], [-2.02, 7.55, 23.2], [-3.89, 5.26, 23.07], [0.04, 11.73, 23.71], [-1.95, 10.79, 7.49], [-3.89, 9.81, 8.03], [-1.94, 7.44, 8.03], [3.89, 5.28, 8.42], [1.95, 4.32, 9.09], [-3.89, 9.25, 10.18], [-1.95, 8.23, 10.83], [3.89, 6.01, 11.06], [1.95, 3.78, 11.23], [-1.94, 10.31, 11.89], [-1.95, 7.77, 13.04], [3.89, 6.73, 13.77], [1.95, 4.53, 13.93], [-1.95, 9.86, 14.09], [-3.89, 8.82, 14.82], [3.89, 6.26, 16.05], [1.95, 5.21, 16.78], [-1.95, 10.54, 16.94], [-3.89, 8.35, 17.1], [1.95, 7.3, 17.83], [1.95, 4.74, 19.07], [-1.94, 11.23, 19.8], [-3.89, 9.03, 20.01], [1.95, 6.84, 20.11], [3.95, 5.82, 20.83], [-1.97, 10.76, 22.05], [-3.89, 9.87, 22.88], [-5.76, 7.55, 23.2], [4.04, 5.4, 23.1], [1.95, 4.66, 23.57], [-0.0, 3.27, 7.49], [3.89, 9.81, 8.03], [0.0, 14.96, 8.03], [-0.0, 5.28, 8.42], [-1.95, 4.32, 9.09], [3.89, 9.25, 10.18], [-0.0, 0.71, 10.83], [-0.0, 6.01, 11.06], [-1.94, 3.78, 11.23], [0.0, 2.79, 11.89], [0.0, 0.25, 13.04], [0.0, 6.73, 13.77], [-1.95, 4.53, 13.93], [0.0, 2.34, 14.09], [3.89, 8.82, 14.82], [0.0, 6.26, 16.05], [-1.95, 5.21, 16.78], [0.0, 3.02, 16.94], [3.89, 8.35, 17.1], [-1.95, 7.3, 17.83], [-1.96, 4.75, 19.05], [-0.0, 3.72, 19.8], [3.92, 9.03, 19.95], [-1.97, 6.84, 20.09], [-0.05, 5.82, 20.83], [0.02, 3.25, 22.05], [3.89, 9.68, 22.79], [1.95, 7.62, 22.77], [-0.15, 5.4, 23.1], [-1.99, 4.22, 23.71], [3.43, 5.16, 36.06], [0.48, 12.68, 36.06], [-0.97, 10.8, 36.11], [0.46, 10.8, 33.99], [-2.41, 10.8, 33.99], [1.95, 5.16, 34.13], [3.36, 5.16, 31.96], [0.53, 12.68, 31.96], [-0.97, 10.8, 31.98], [0.43, 10.82, 29.9], [-2.41, 10.78, 29.92], [1.95, 5.16, 29.92], [3.33, 5.13, 27.89], [0.43, 12.7, 27.89], [-1.01, 10.79, 27.8], [0.42, 10.8, 25.71], [-2.5, 10.71, 25.89], [1.95, 5.03, 25.28], [-2.41, 8.92, 36.06], [0.48, 8.92, 36.06], [-0.97, 7.04, 36.11], [0.46, 7.04, 33.99], [-2.41, 7.04, 33.99], [-3.89, 8.92, 34.13], [-2.48, 8.92, 31.96], [0.53, 8.92, 31.96], [-0.97, 7.04, 31.98], [0.47, 7.07, 29.88], [-2.37, 7.02, 29.94], [-3.89, 8.88, 29.92], [-2.43, 8.83, 27.92], [0.52, 8.98, 27.82], [-0.89, 7.03, 27.75], [0.58, 6.95, 25.82], [-2.32, 6.99, 25.65], [-3.89, 8.78, 25.99], [-2.41, 5.16, 36.06], [0.48, 5.16, 36.06], [-0.97, 3.28, 36.11], [0.46, 3.28, 33.99], [-2.41, 3.28, 33.99], [-3.89, 5.16, 34.13], [-2.48, 5.16, 31.96], [0.53, 5.16, 31.96], [-0.97, 3.28, 31.98], [0.46, 3.26, 29.92], [-2.38, 3.3, 29.9], [-3.89, 5.17, 29.9], [-2.37, 5.19, 27.89], [0.56, 5.13, 27.89], [-0.93, 3.27, 27.8], [0.56, 3.19, 25.89], [-2.37, 3.28, 25.71], [-3.89, 5.21, 26.12], [3.43, 8.92, 36.06], [0.48, 1.4, 36.06], [4.87, 7.04, 36.11], [-5.38, 7.04, 33.99], [3.43, 7.04, 33.99], [1.95, 8.92, 34.13], [3.36, 8.92, 31.96], [0.53, 1.4, 31.96], [4.86, 7.04, 31.98], [-5.41, 7.01, 29.94], [3.43, 7.07, 29.88], [1.95, 8.95, 29.89], [3.37, 8.98, 27.82], [0.48, 1.31, 27.92], [4.78, 7.03, 27.75], [0.37, 14.51, 25.64], [3.31, 6.95, 25.82], [1.95, 8.94, 25.8]], "largest_force_eV_per_A": 0.01}, "run_times": ["structure search with the learned potential PET-MAD and D3 (162 atoms): 204 s on 16 vCPUs (AMD EPYC).", "r²SCAN+rVV10 potentials and edges of a bulk crystal in our DFT code (5 atoms): 7 s on 16 vCPUs (AMD EPYC).", "HSE06 band edges of a bulk crystal in our DFT code (5 atoms): 22 s on 16 vCPUs (AMD EPYC).", "r²SCAN+rVV10 relaxation of a slab in our DFT code, 3 runs (72 to 162 atoms): 81 to 919 s each on 16 vCPUs (AMD EPYC, Intel Xeon).", "r²SCAN+rVV10 single point of a slab in our DFT code, 3 runs (72 to 162 atoms): 54 to 528 s each on 16 vCPUs (AMD EPYC, Intel Xeon)."]}